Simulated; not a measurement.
{"series": "Adsorption of fluorinating gases on hydroxylated wurtzite ZnO(0001), with 5.6 bridging OH per nm²", "what_changes": "the gas", "about": "These values are gathered from the members' own records, and the series may have further members that aren't given here. A pair of members is compared in the methods that have both. The methods disagree on it if two put it in opposite orders, each by more than any stated margin, and it's otherwise too close to tell if one is within that margin. Signs are counted likewise. A percentage is null where the mean size is within the margin. Agreement between methods doesn't show that they're right.", "quantities": [{"quantity": "adsorption energy, in eV", "methods_and_checks": ["Plane-wave PAW DFT, with one adsorbate in a periodic slab's cell. A learned potential proposed the poses, r²SCAN+rVV10 relaxed the best, and the other functionals took its lowest structure, which they relaxed again on metals and left as it was elsewhere, so another form may be lower in them. Each value is for the lowest structure found in which the adsorbate stays whole, counted from the clean slab and the free adsorbate, and is negative for binding. A member that reacted in every start, or in effect in its lowest structure, is missing. Reactions weren't searched for and no barrier was calculated, so a member with no remark on a lower product may be only metastable too. Members can also differ in their cell, as each one's coverage shows, and unlike surfaces in their slab's thickness and in how fully they're ended."], "members": [{"member": "HF", "note": "0.9 per nm²; H partly bonded to the surface's Zn at 2.20 Å, hydrogen-bonded; the search also met a lower product of a reaction, at -1.71 eV in r²SCAN+rVV10; its class is unchecked against measurements", "r²SCAN+rVV10": -0.57, "rev-vdW-DF2": -0.38, "RPBE-D3": -0.37, "HSE06-D3": -0.46, "ωB97M-V": -0.46}, {"member": "NF3", "note": "0.9 per nm²; no bond to the surface; the search also met a lower product of a reaction, at -6.09 eV in r²SCAN+rVV10; its class is unchecked against measurements", "r²SCAN+rVV10": -0.33, "rev-vdW-DF2": -0.18, "RPBE-D3": -0.15, "HSE06-D3": -0.18, "ωB97M-V": -0.28}, {"member": "SF6", "note": "0.9 per nm²; no bond to the surface; its class is unchecked against measurements", "r²SCAN+rVV10": -0.35, "rev-vdW-DF2": -0.21, "RPBE-D3": -0.25, "HSE06-D3": -0.28, "ωB97M-V": -0.31}, {"member": "ClF3", "note": "0.9 per nm²; Cl bonded to the surface's O at 1.79 Å, hydrogen-bonded, with 1 Cl–F bond much stretched, with 3 Zn–O bonds of the slab opened; the search also met a lower product of a reaction, at -3.99 eV in r²SCAN+rVV10; its class is unchecked against measurements; its own record has a doubt", "r²SCAN+rVV10": -2.05, "rev-vdW-DF2": -1.95, "RPBE-D3": -1.87, "HSE06-D3": -1.8, "ωB97M-V": -1.6}, {"member": "XeF2", "note": "0.9 per nm²; no bond to the surface; the search also met a lower product of a reaction, at -3.04 eV in r²SCAN+rVV10; that product may have a partly filled band, so its energy may depend more than usual on the coverage; its class is unchecked against measurements", "r²SCAN+rVV10": -0.5, "rev-vdW-DF2": -0.38, "RPBE-D3": -0.42, "HSE06-D3": -0.44, "ωB97M-V": -0.43}], "agreement": {"margin": 0.05, "all methods": {"on_each_member's_sign": {"agree": 5, "disagree": 0}, "on_each_pair's_order": {"agree": 8, "disagree": 0, "too_close_to_tell": 2}}, "rev-vdW-DF2 against r²SCAN+rVV10": {"on_each_member's_sign": {"agree": 5, "disagree": 0}, "on_each_pair's_order": {"agree": 8, "disagree": 0, "too_close_to_tell": 2}, "mean_difference": 0.14, "mean_absolute_difference_as_percent_of_the_mean_size": 18.4, "mean_absolute_difference_in_changes_between_members_as_percent_of_their_mean_size": 5.7}, "RPBE-D3 against r²SCAN+rVV10": {"on_each_member's_sign": {"agree": 5, "disagree": 0}, "on_each_pair's_order": {"agree": 8, "disagree": 0, "too_close_to_tell": 2}, "mean_difference": 0.148, "mean_absolute_difference_as_percent_of_the_mean_size": 19.5, "mean_absolute_difference_in_changes_between_members_as_percent_of_their_mean_size": 8.7}, "HSE06-D3 against r²SCAN+rVV10": {"on_each_member's_sign": {"agree": 5, "disagree": 0}, "on_each_pair's_order": {"agree": 8, "disagree": 0, "too_close_to_tell": 2}, "mean_difference": 0.128, "mean_absolute_difference_as_percent_of_the_mean_size": 16.8, "mean_absolute_difference_in_changes_between_members_as_percent_of_their_mean_size": 12.6}, "ωB97M-V against r²SCAN+rVV10": {"on_each_member's_sign": {"agree": 5, "disagree": 0}, "on_each_pair's_order": {"agree": 8, "disagree": 0, "too_close_to_tell": 2}, "mean_difference": 0.144, "mean_absolute_difference_as_percent_of_the_mean_size": 18.9, "mean_absolute_difference_in_changes_between_members_as_percent_of_their_mean_size": 24.0}}}]}